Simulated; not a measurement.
{"material": "I4/mcm Ba₃TiS₅(001) on I-42d AgAlSe₂(101)", "family": "junctions of semiconductors and insulators", "design": {"substrate": "AgAlSe2", "film": "Ba3TiS5", "fit": 1}, "method": "One abrupt interface between two stoichiometric slabs in vacuum, at 0 K, with the film strained to the substrate. Indices are on the axes of each space group's standard setting. Each crystal was relaxed beforehand in r²SCAN+rVV10 in VASP. The learned potential PET-MAD ranked its faces and endings, and with D3 chose the arrangement, and but for magnetic metals and some other magnets set the film's thinning and inner displacements and each slab's far face, which DFT holds as they are. r²SCAN+rVV10 in our DFT code (PAW, 480 eV, dipole correction) relaxed up to 6 Å on each side of the interface, and the same atoms of each slab alone, for up to three pairs of endings. The values are those of the pair with the highest work of separation less the cost of its two cuts, which is the potential's less what the bare slabs gain in DFT. Band edges are those of the unstrained bulk crystals in HSE06, plus any spin–orbit shift from r²SCAN in VASP, lined up by the atoms' potentials in each slab's middle, and followed to the interface along any field there.", "check_against_measurements": {"summary": "The valence offsets were compared with published measurements on 103 pairs, whatever face was measured, and the conduction offsets on 40, many of them derived from measured gaps. They were 0.91 and 0.93 eV off (root mean square). Half of the valence offsets were within 0.38 eV, but 19 missed by over 1 eV, and the worst by 3.9 eV. Sorted afterwards, those with a face that is said to be made neutral by a partly filled plane, or with a warning of a field, did no better than predicting no change, and those with a gap of over 6 eV were about 1.2 eV off. The work and the dipole are unchecked. About a fifth of the library was added after this comparison: most of its magnets, ordered alloys and semimetals, every crystal of over 24 atoms, and those with Pr, Nd or a noble gas.", "properties": {"valence offset": {"bar": "missed, with a mean error in a change of 0.92 eV, against a bar of 0.35 and 1.76 for predicting no change", "least_change_taken_as_resolved": "0.95 eV"}, "conduction offset": {"bar": "missed, with a mean error in a change of 0.70 eV, against a bar of 0.35 and 1.42 for predicting no change", "least_change_taken_as_resolved": "0.95 eV"}}}, "known_limit": "Our DFT code often warns that a k-mesh, which is shifted off Γ, lacks the crystal's symmetry. For 107 bulk crystals with that warning, the HSE06 gaps were within 0.1 eV of VASP's. Its effect on the slabs is untested.", "warnings": ["Nothing tests how far the two crystals would react in time, or whether this interface could be grown. Other faces, endings or oxygen contents can give very different values."], "caution": "Some of these results are doubtful; see the notes after them.", "substrate": {"formula": "AgAlSe2", "space_group": "I-42d", "lattice_lengths_A": [5.976, 5.976, 10.875], "face": "(101)", "cells_in_the_ending": 1, "outer_planes_before_relaxing": "Se, Al at 0.5 Å, Se at 1.1 Å, Al at 1.8 Å", "on_the_relaxed_bare_face": "each element's outermost atom lies at a depth of 0.0 Å for Se, 1.1 Å for Al and 2.9 Å for Ag", "hse06_gap_eV": 2.31, "r2scan_rvv10_gap_without_spin_orbit_coupling_eV": 1.78, "spin_orbit_coupling_included": true, "bare_ionisation_energy_eV": 6.39, "bare_electron_affinity_eV": 4.08}, "film": {"formula": "Ba3TiS5", "space_group": "I4/mcm", "lattice_lengths_A": [8.427, 8.427, 13.868], "face": "(001)", "cells_in_the_ending": 1, "outer_planes_before_relaxing": "Ba₂S, S₄ at 2.1 Å (the cut goes through a plane of Ba₄S₂, and leaves it partly filled, with Ba₂S)", "on_the_relaxed_bare_face": "each element's outermost atom lies at a depth of 0.0 Å for S, 0.5 Å for Ba and 3.6 Å for Ti", "note": "The lattice lengths are the unstrained crystal's, and the bare levels the strained film's.", "hse06_gap_eV": 2.2, "r2scan_rvv10_gap_without_spin_orbit_coupling_eV": 1.65, "spin_orbit_coupling_included": true, "bare_ionisation_energy_eV": 4.05, "bare_electron_affinity_eV": 1.84}, "fit": "2 cells of Ba₃TiS₅(001) on 4 of AgAlSe₂(101), with [1-10] along [010], in 148.3 Å² and 236 atoms; the film is strained by +4.1% and +0.3% in the plane and −1.8% along its normal", "values": {"valence_offset_eV": 0.51, "conduction_offset_eV": 0.4, "work_of_separation_J_per_m2": 0.71, "shortest_distance_across_A": 2.16, "interface_dipole_eV": -1.84, "alignment": "staggered (type II), with the lower conduction edge in AgAlSe₂ and the higher valence edge in Ba₃TiS₅"}, "standard_errors": {}, "definitions": {"valence_offset_eV": "The film's valence edge less the substrate's.", "conduction_offset_eV": "The film's conduction edge less the substrate's.", "work_of_separation_J_per_m2": "The energy to part the interface into two relaxed slabs, with the film still strained.", "shortest_distance_across_A": "The shortest distance between an atom of the substrate and one of the film.", "interface_dipole_eV": "How far joining raises the film's levels against the substrate's, from where a common vacuum level puts them."}, "search": ["the learned potential PET-MAD, with D3's dispersion, relaxed 64 placings of 2 pairs of endings, and has a work of separation of 0.73 J/m² for this one", "AgAlSe₂ ends, before relaxing and in one cell of its face, in Se, Al at 0.5 Å, Se at 1.1 Å, Al at 1.8 Å", "Ba₃TiS₅ ends, before relaxing and in one cell of its face, in Ba₂S, S₄ at 2.1 Å (the cut goes through a plane of Ba₄S₂, and leaves it partly filled, with Ba₂S)"], "other_endings": ["in the same DFT with AgAlSe₂ ending in Ag, Se at 0.7 Å, Ag at 1.3 Å, Se at 2.2 Å, which ranks 0.27 J/m² behind: valence offset +0.82 eV, conduction offset +0.71 eV, dipole −1.30 eV and work of separation 0.45 J/m², with a bare ionisation energy of 6.16 eV for AgAlSe₂ and S–Ag nearest across (its joined cell's furthest atom, of Ag, moved 1.44 Å; less sure, for a rearranged joined cell and a rearranged bare slab)"], "bonding": "shortest distance across 2.16 Å (S–Al, the film's atom first); contacts within 1.17 times their covalent radii and 0.7 Å of both atoms' shortest: S–Al 1.3 per nm² at 2.16–2.18 Å, Ba–Se 5.4 per nm² at 3.14–3.90 Å", "structure": {"cell_A": [[-11.952, 0.0, 0.0], [0.0, -12.409, 0.0], [0.0, 0.0, 56.0]], "symbols": "Ag Se Ag Se Al Se Al Se Ag Se Ag Se Al Se Al Se Ag Se Ag Se Al Se Al Se Ag Se Ag Se Al Se Al Se Ag Se Ag Se Al Se Al Se Ag Se Ag Se Al Se Al Se Ag Se Ag Se Al Se Al Se Ag Se Ag Se Al Se Al Se Ag Se Ag Se Al Se Al Se Ag Se Ag Se Al Se Al Se Ag Se Ag Se Al Se Al Se Ag Se Ag Se Al Se Al Se Ag Se Ag Se Al Se Al Se Ag Se Ag Se Al Se Al Se Ag Se Ag Se Al Se Al Se Ag Se Ag Se Al Se Al Se Ba Ba S S S S S Ba Ba Ti Ti S S S S Ba Ba Ba Ba S S S S S S Ba Ba Ti Ti S S S S Ba Ba Ba Ba S S S S S S Ba Ba Ti Ti S S S S Ba Ba S Ba Ba S S S S S Ba Ba Ti Ti S S S S Ba Ba Ba Ba S S S S S S Ba Ba Ti Ti S S S S Ba Ba Ba Ba S S S S S S Ba Ba Ti Ti S S S S Ba Ba S", "substrate_atoms": 128, "positions_from_the_learned_potential_A": [[-3.23, -4.77, 7.46], [-5.1, -3.29, 6.86], [-3.32, -2.01, 8.24], [-7.33, -5.78, 8.72], [-5.9, -3.82, 9.01], [-1.25, -1.96, 9.79], [-5.98, -0.02, 10.43], [-4.49, -4.43, 10.88], [-2.99, -2.43, 11.73], [-4.7, -0.52, 12.39], [-5.98, -4.81, 13.04], [-1.49, -2.8, 13.89], [-5.98, -0.99, 14.35], [-4.26, -5.28, 15.0], [-2.99, -3.37, 15.66], [-4.48, -1.57, 16.12], [-5.98, -5.76, 16.97], [-7.69, -3.85, 17.62], [-5.98, -1.93, 18.28], [-4.48, -6.12, 19.12], [-2.99, -4.32, 19.59], [-4.26, -2.41, 20.24], [-2.99, -0.5, 20.9], [-7.47, -4.89, 21.36], [-5.93, -2.9, 22.25], [-1.71, -0.92, 22.87], [-2.84, -5.16, 23.65], [-4.47, -3.25, 24.42], [-2.97, -1.43, 24.86], [-7.3, -5.8, 25.48], [-6.04, -3.8, 26.24], [-1.28, -2.02, 26.47], [-0.24, -10.97, 7.46], [-2.11, -9.49, 6.86], [-0.33, -8.21, 8.24], [-4.35, -11.98, 8.72], [-2.91, -10.03, 9.01], [-10.22, -8.16, 9.79], [-2.99, -6.22, 10.43], [-1.5, -10.63, 10.88], [0.0, -8.63, 11.73], [-1.71, -6.72, 12.39], [-2.99, -11.02, 13.04], [-10.46, -9.0, 13.89], [-2.99, -7.2, 14.35], [-1.28, -11.49, 15.0], [0.0, -9.58, 15.66], [-1.49, -7.77, 16.12], [-2.99, -11.96, 16.97], [-4.7, -10.05, 17.62], [-2.99, -8.14, 18.28], [-1.49, -12.33, 19.12], [-11.95, -10.52, 19.59], [-1.28, -8.61, 20.24], [0.0, -6.7, 20.9], [-4.48, -11.1, 21.36], [-3.06, -9.03, 22.14], [-10.7, -7.22, 22.84], [-11.92, -11.43, 23.58], [-1.55, -9.43, 24.28], [-0.0, -7.72, 24.82], [-4.16, -12.01, 25.8], [-2.89, -9.94, 26.22], [-10.23, -8.27, 26.4], [-9.21, -4.77, 7.46], [-11.07, -3.29, 6.86], [-9.3, -2.01, 8.24], [-1.36, -5.78, 8.72], [-11.87, -3.82, 9.01], [-7.23, -1.96, 9.79], [-11.95, -0.02, 10.43], [-10.47, -4.43, 10.88], [-8.96, -2.43, 11.73], [-10.68, -0.52, 12.39], [-0.0, -4.81, 13.04], [-7.47, -2.8, 13.89], [0.0, -0.99, 14.35], [-10.24, -5.28, 15.0], [-8.96, -3.37, 15.66], [-10.46, -1.57, 16.12], [0.0, -5.76, 16.97], [-1.71, -3.85, 17.62], [-0.0, -1.93, 18.28], [-10.46, -6.12, 19.12], [-8.96, -4.32, 19.59], [-10.24, -2.41, 20.24], [-8.96, -0.5, 20.9], [-1.49, -4.89, 21.36], [-0.03, -2.88, 22.28], [-7.66, -0.96, 22.85], [-8.86, -5.52, 23.45], [-10.25, -3.37, 24.2], [-8.85, -1.47, 24.86], [-1.23, -5.84, 25.69], [-0.29, -3.73, 25.3], [-7.54, -2.0, 26.67], [-6.22, -10.97, 7.46], [-8.08, -9.49, 6.86], [-6.31, -8.21, 8.24], [-10.32, -11.98, 8.72], [-8.88, -10.03, 9.01], [-4.24, -8.16, 9.79], [-8.96, -6.22, 10.43], [-7.48, -10.63, 10.88], [-5.98, -8.63, 11.73], [-7.69, -6.72, 12.39], [-8.96, -11.02, 13.04], [-4.48, -9.0, 13.89], [-8.96, -7.2, 14.35], [-7.25, -11.49, 15.0], [-5.98, -9.58, 15.66], [-7.47, -7.77, 16.12], [-8.96, -11.96, 16.97], [-10.68, -10.05, 17.62], [-8.96, -8.14, 18.28], [-7.47, -12.33, 19.12], [-5.98, -10.52, 19.59], [-7.25, -8.61, 20.24], [-5.98, -6.7, 20.9], [-10.46, -11.1, 21.36], [-8.96, -9.15, 22.3], [-4.63, -7.05, 22.84], [-5.64, -11.82, 23.64], [-7.16, -9.63, 24.12], [-5.94, -7.6, 24.76], [-10.23, -11.99, 25.56], [-9.25, -9.91, 25.06], [-4.77, -8.48, 26.59], [-4.77, -2.25, 49.06], [-5.97, -6.45, 48.89], [-7.13, -3.84, 49.14], [-4.0, -4.76, 47.2], [-8.4, -7.31, 47.3], [-10.33, -2.23, 47.02], [-6.0, -0.45, 47.01], [-7.23, -3.39, 45.75], [-7.09, -9.78, 45.55], [-10.07, -6.73, 45.85], [-4.13, -6.57, 45.82], [-4.17, -2.22, 44.38], [-5.94, -6.45, 44.5], [-9.96, -4.89, 44.53], [-8.38, -0.44, 44.38], [-10.1, -2.45, 42.39], [-4.11, -4.59, 42.39], [-6.06, -0.41, 42.4], [-8.16, -6.63, 42.39], [-7.11, -9.73, 42.39], [-7.11, -3.52, 42.39], [-10.1, -4.82, 40.33], [-8.32, -0.41, 40.34], [-4.12, -2.23, 40.32], [-5.89, -6.63, 40.35], [-7.11, -9.72, 38.99], [-7.11, -3.52, 38.99], [-4.12, -6.62, 38.99], [-10.1, -6.62, 38.99], [-10.09, -2.23, 37.66], [-5.89, -0.42, 37.64], [-4.12, -4.82, 37.66], [-8.32, -6.62, 37.64], [-4.12, -2.45, 35.59], [-10.09, -4.59, 35.59], [-6.06, -6.61, 35.59], [-8.16, -0.43, 35.59], [-7.11, -3.52, 35.58], [-7.11, -9.73, 35.59], [-4.24, -4.88, 33.54], [-8.18, -6.66, 33.47], [-10.12, -2.1, 33.39], [-5.97, -0.51, 33.54], [-7.06, -3.48, 32.41], [-7.1, -9.77, 32.32], [-9.9, -6.62, 32.03], [-4.07, -6.7, 32.19], [-3.91, -2.3, 31.01], [-5.65, -7.05, 30.64], [-9.7, -4.74, 30.83], [-8.55, -12.31, 30.62], [-3.22, -6.54, 28.49], [-7.92, -6.23, 28.72], [-5.32, -4.38, 28.19], [-10.74, -8.46, 49.06], [-11.95, -0.25, 48.89], [-1.16, -10.05, 49.14], [-9.98, -10.96, 47.2], [-2.42, -1.1, 47.3], [-4.35, -8.43, 47.02], [-0.03, -6.66, 47.01], [-1.25, -9.6, 45.75], [-1.11, -3.58, 45.55], [-4.09, -0.53, 45.85], [-10.11, -0.36, 45.82], [-10.15, -8.43, 44.38], [-11.92, -0.25, 44.5], [-3.99, -11.1, 44.53], [-2.41, -6.65, 44.38], [-4.12, -8.65, 42.39], [-10.09, -10.8, 42.39], [-0.08, -6.61, 42.4], [-2.19, -0.43, 42.39], [-1.13, -3.52, 42.39], [-1.13, -9.73, 42.39], [-4.12, -11.02, 40.33], [-2.34, -6.62, 40.34], [-10.1, -8.43, 40.32], [-11.87, -0.42, 40.35], [-1.13, -3.52, 38.99], [-1.13, -9.73, 38.99], [-10.1, -0.42, 38.99], [-4.12, -0.42, 38.99], [-4.11, -8.43, 37.66], [-11.87, -6.62, 37.64], [-10.1, -11.02, 37.66], [-2.35, -0.42, 37.64], [-10.1, -8.65, 35.59], [-4.11, -10.8, 35.59], [-0.08, -0.41, 35.59], [-2.19, -6.63, 35.59], [-1.13, -9.73, 35.58], [-1.13, -3.52, 35.59], [-10.2, -10.97, 33.53], [-2.41, -0.4, 33.71], [-4.12, -8.42, 33.64], [-11.63, -6.62, 33.54], [-1.28, -9.75, 32.46], [-1.15, -3.52, 32.46], [-4.13, -0.45, 32.25], [-10.24, -0.25, 32.02], [-9.66, -8.38, 30.6], [-0.22, -0.11, 30.8], [-4.13, -10.98, 31.04], [-2.05, -6.61, 31.24], [-10.65, -10.75, 28.75], [-2.87, -0.33, 28.84], [-1.71, -9.9, 28.07]], "relaxed_positions_A": [[-3.23, -4.77, 7.46], [-5.1, -3.29, 6.86], [-3.32, -2.01, 8.24], [-7.33, -5.78, 8.72], [-5.9, -3.82, 9.01], [-1.25, -1.96, 9.79], [-5.98, -0.02, 10.43], [-4.49, -4.43, 10.88], [-2.99, -2.43, 11.73], [-4.7, -0.52, 12.39], [-5.98, -4.81, 13.04], [-1.49, -2.8, 13.89], [-5.98, -0.99, 14.35], [-4.26, -5.28, 15.0], [-2.99, -3.37, 15.66], [-4.48, -1.57, 16.12], [-5.98, -5.76, 16.97], [-7.69, -3.85, 17.62], [-5.98, -1.93, 18.28], [-4.48, -6.12, 19.12], [-2.99, -4.32, 19.59], [-4.26, -2.41, 20.24], [-2.99, -0.5, 20.9], [-7.47, -4.89, 21.36], [-5.94, -2.89, 22.26], [-1.72, -0.94, 22.87], [-2.86, -5.17, 23.65], [-4.47, -3.25, 24.42], [-2.97, -1.44, 24.88], [-7.3, -5.8, 25.48], [-6.03, -3.81, 26.24], [-1.28, -2.02, 26.49], [-0.24, -10.97, 7.46], [-2.11, -9.49, 6.86], [-0.33, -8.21, 8.24], [-4.35, -11.98, 8.72], [-2.91, -10.03, 9.01], [-10.22, -8.16, 9.79], [-2.99, -6.22, 10.43], [-1.5, -10.63, 10.88], [0.0, -8.63, 11.73], [-1.71, -6.72, 12.39], [-2.99, -11.02, 13.04], [-10.46, -9.0, 13.89], [-2.99, -7.2, 14.35], [-1.28, -11.49, 15.0], [0.0, -9.58, 15.66], [-1.49, -7.77, 16.12], [-2.99, -11.96, 16.97], [-4.7, -10.05, 17.62], [-2.99, -8.14, 18.28], [-1.49, -12.33, 19.12], [-11.95, -10.52, 19.59], [-1.28, -8.61, 20.24], [0.0, -6.7, 20.9], [-4.48, -11.1, 21.36], [-3.07, -9.02, 22.15], [-10.71, -7.24, 22.84], [-11.93, -11.44, 23.58], [-1.55, -9.44, 24.28], [-0.0, -7.73, 24.83], [-4.15, -12.02, 25.8], [-2.88, -9.95, 26.23], [-10.22, -8.27, 26.4], [-9.21, -4.77, 7.46], [-11.07, -3.29, 6.86], [-9.3, -2.01, 8.24], [-1.36, -5.78, 8.72], [-11.87, -3.82, 9.01], [-7.23, -1.96, 9.79], [-11.95, -0.02, 10.43], [-10.47, -4.43, 10.88], [-8.96, -2.43, 11.73], [-10.68, -0.52, 12.39], [0.0, -4.81, 13.04], [-7.47, -2.8, 13.89], [0.0, -0.99, 14.35], [-10.24, -5.28, 15.0], [-8.96, -3.37, 15.66], [-10.46, -1.57, 16.12], [0.0, -5.76, 16.97], [-1.71, -3.85, 17.62], [0.0, -1.93, 18.28], [-10.46, -6.12, 19.12], [-8.96, -4.32, 19.59], [-10.24, -2.41, 20.24], [-8.96, -0.5, 20.9], [-1.49, -4.89, 21.36], [-0.01, -2.87, 22.27], [-7.67, -0.96, 22.84], [-8.86, -5.54, 23.46], [-10.27, -3.38, 24.21], [-8.85, -1.47, 24.86], [-1.24, -5.85, 25.68], [-0.28, -3.74, 25.35], [-7.55, -2.03, 26.67], [-6.22, -10.97, 7.46], [-8.08, -9.49, 6.86], [-6.31, -8.21, 8.24], [-10.32, -11.98, 8.72], [-8.88, -10.03, 9.01], [-4.24, -8.16, 9.79], [-8.96, -6.22, 10.43], [-7.48, -10.63, 10.88], [-5.98, -8.63, 11.73], [-7.69, -6.72, 12.39], [-8.96, -11.02, 13.04], [-4.48, -9.0, 13.89], [-8.96, -7.2, 14.35], [-7.25, -11.49, 15.0], [-5.98, -9.58, 15.66], [-7.47, -7.77, 16.12], [-8.96, -11.96, 16.97], [-10.68, -10.05, 17.62], [-8.96, -8.14, 18.28], [-7.47, -12.33, 19.12], [-5.98, -10.52, 19.59], [-7.25, -8.61, 20.24], [-5.98, -6.7, 20.9], [-10.46, -11.1, 21.36], [-8.93, -9.14, 22.3], [-4.64, -7.05, 22.84], [-5.63, -11.84, 23.66], [-7.17, -9.64, 24.13], [-5.96, -7.6, 24.77], [-10.24, -12.0, 25.55], [-9.26, -9.92, 25.07], [-4.78, -8.51, 26.57], [-4.77, -2.25, 49.08], [-5.97, -6.45, 48.91], [-7.14, -3.83, 49.15], [-4.0, -4.75, 47.21], [-8.4, -7.3, 47.32], [-10.33, -2.22, 47.03], [-6.01, -0.44, 47.02], [-7.23, -3.38, 45.76], [-7.09, -9.78, 45.57], [-10.07, -6.72, 45.86], [-4.13, -6.56, 45.84], [-4.17, -2.21, 44.4], [-5.95, -6.44, 44.51], [-9.97, -4.88, 44.54], [-8.39, -0.44, 44.39], [-10.1, -2.44, 42.41], [-4.12, -4.59, 42.41], [-6.06, -0.4, 42.41], [-8.17, -6.62, 42.41], [-7.11, -9.72, 42.41], [-7.11, -3.51, 42.41], [-10.1, -4.81, 40.34], [-8.32, -0.4, 40.35], [-4.12, -2.22, 40.34], [-5.9, -6.62, 40.36], [-7.11, -9.72, 39.0], [-7.11, -3.51, 39.01], [-4.12, -6.62, 39.01], [-10.1, -6.62, 39.01], [-10.09, -2.22, 37.67], [-5.9, -0.41, 37.65], [-4.13, -4.81, 37.67], [-8.33, -6.61, 37.65], [-4.13, -2.44, 35.6], [-10.09, -4.59, 35.6], [-6.06, -6.61, 35.6], [-8.17, -0.42, 35.6], [-7.11, -3.51, 35.6], [-7.11, -9.72, 35.6], [-4.24, -4.86, 33.53], [-8.17, -6.64, 33.45], [-10.13, -2.1, 33.39], [-5.97, -0.51, 33.54], [-7.08, -3.46, 32.44], [-7.09, -9.76, 32.35], [-9.9, -6.6, 32.03], [-4.07, -6.69, 32.19], [-3.9, -2.28, 31.0], [-5.63, -7.07, 30.62], [-9.69, -4.72, 30.83], [-8.54, -12.31, 30.65], [-3.2, -6.58, 28.5], [-7.89, -6.21, 28.75], [-5.28, -4.39, 28.18], [-10.75, -8.45, 49.08], [-11.95, -0.24, 48.91], [-1.16, -10.04, 49.15], [-9.98, -10.95, 47.21], [-2.43, -1.09, 47.32], [-4.36, -8.43, 47.03], [-0.03, -6.65, 47.02], [-1.26, -9.59, 45.76], [-1.12, -3.57, 45.57], [-4.1, -0.52, 45.86], [-10.11, -0.36, 45.84], [-10.15, -8.42, 44.4], [-11.93, -0.24, 44.51], [-3.99, -11.09, 44.54], [-2.41, -6.64, 44.39], [-4.13, -8.65, 42.41], [-10.09, -10.79, 42.41], [-0.09, -6.61, 42.41], [-2.19, -0.42, 42.41], [-1.14, -3.51, 42.41], [-1.14, -9.72, 42.41], [-4.12, -11.02, 40.34], [-2.35, -6.61, 40.35], [-10.1, -8.42, 40.34], [-11.87, -0.42, 40.36], [-1.14, -3.51, 39.0], [-1.14, -9.72, 39.01], [-10.1, -0.41, 39.01], [-4.12, -0.41, 39.01], [-4.12, -8.42, 37.67], [-11.87, -6.62, 37.65], [-10.1, -11.01, 37.67], [-2.35, -0.41, 37.65], [-10.1, -8.65, 35.6], [-4.12, -10.79, 35.6], [-0.09, -0.4, 35.6], [-2.19, -6.62, 35.6], [-1.14, -9.72, 35.6], [-1.14, -3.51, 35.6], [-10.22, -10.96, 33.51], [-2.41, -0.4, 33.7], [-4.12, -8.41, 33.65], [-11.63, -6.61, 33.53], [-1.3, -9.76, 32.48], [-1.18, -3.52, 32.49], [-4.14, -0.44, 32.25], [-10.24, -0.26, 32.02], [-9.64, -8.36, 30.57], [-0.22, -0.1, 30.77], [-4.13, -10.96, 31.04], [-2.05, -6.61, 31.24], [-10.61, -10.75, 28.79], [-2.87, -0.3, 28.87], [-1.71, -9.88, 28.07]], "largest_force_eV_per_A": 0.074}, "notes_on_the_results": {"warnings": ["Ba₃TiS₅'s bare levels, and so the dipole, are those of its partly filled plane, and may be far from a real surface's. So may the line-up, where the crystals hardly bond.", "The joined cell has rearranged, moving an atom of Ba in Ba₃TiS₅ by 2.2 Å, and another search could end elsewhere.", "Alone, the slab of Ba₃TiS₅ has rearranged, moving an atom of Ba by 4.1 Å. Its bare levels are that slab's, and the work is measured against it."]}, "run_times": ["structure search with the learned potential PET-MAD and D3 (236 atoms): 848 s on 16 vCPUs (AMD EPYC).", "r²SCAN+rVV10 potentials and edges of a bulk crystal in our DFT code, 2 runs (8 to 18 atoms): 6 to 9 s each on 16 vCPUs (AMD EPYC).", "HSE06 band edges of a bulk crystal in our DFT code, 2 runs (8 to 18 atoms): 9 to 25 s each on 16 vCPUs (AMD EPYC, Intel Xeon).", "r²SCAN+rVV10 relaxation of a slab in our DFT code, 5 runs (108 to 236 atoms): 156 to 1,408 s each on 16 vCPUs (Intel Xeon).", "r²SCAN+rVV10 single point of a slab in our DFT code, 5 runs (108 to 236 atoms): 90 to 561 s each on 16 vCPUs (Intel Xeon)."]}